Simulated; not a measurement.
{"formula": "Ca2Nb2O7", "space_group": "Cmc2_1", "property": "Bader charges", "method": {"name": "r²SCAN, with Bader's analysis of the density", "program": "our DFT code", "known_error": "In our tests on over 100 crystals, our DFT code's and VASP's mean charges of an element differed by 0.01 e in the median, and by about 0.3 e at most, in perchlorates, where our DFT code's match a calculation with all the electrons."}, "notes": ["Sites are numbered by element in the order of the structure's list, and are given only where an element's atoms differ by 0.05 e or more.", "A Bader charge is not an oxidation state: in a salt it's usually smaller, and in an alloy it also counts how the atoms share the space.", "Our own script averages the atoms' charges, and gives any maximum of the density on a bond between two like atoms of a non-metal or metalloid to those atoms.", "The remaining notes are on the crystal's structure and ground state.", "In a wide-gap oxide of Ti, V, Nb, Ta, Mo or W, the gap in r²SCAN is typically 0 to 15% below the measured edge of absorption, by our tests."], "values": {"mean_charges_e": {"Ca": 1.64, "Nb": 2.84, "O": -1.28}, "charges_of_unlike_sites_e": {"O1": -1.31, "O2": -1.28, "O3": -1.29, "O4": -1.23, "O5": -1.19, "O6": -1.33, "O7": -1.33}, "mean_basin_volumes_Å3": {"Ca": 12.3, "Nb": 9.1, "O": 14.3}}, "structure": {"cell": {"a": 3.879, "b": 26.363, "c": 5.594}, "sites": [["Ca", "4a", 0, 0.0505, 0], ["Ca", "4a", 0, 0.2127, 0.4448], ["Nb", "4a", 0, 0.3388, 0.4875], ["Nb", "4a", 0, 0.4415, 0.0109], ["O", "4a", 0, 0.0452, 0.5534], ["O", "4a", 0, 0.1485, 0.0271], ["O", "4a", 0, 0.2829, 0.6988], ["O", "4a", 0, 0.3007, 0.2139], ["O", "4a", 0, 0.3839, 0.8358], ["O", "4a", 0, 0.4111, 0.339], ["O", "4a", 0, 0.4858, 0.735]], "relaxed_in": "r²SCAN", "starting_structure": "a guess, made by putting other elements into another crystal's structure, and relaxing or resizing it with learned potentials"}, "ground_state": {"method": "r²SCAN", "program": "our DFT code", "energy_above_hull_meV_per_atom": 22, "magnetic_order": "none"}, "notes_on_the_results": {"notes": ["The remaining notes are on the crystal's structure and ground state.", "The crystal lies 22 meV per atom above another structure of this formula, in space group Pna2_1."]}, "run_times": {"this_property": ["Our DFT code, r²SCAN single point with Bader charges (22 atoms, 160 k-points): 18 s on 16 vCPUs (AMD EPYC)."]}}